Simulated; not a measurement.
{"film": "amorphous Ga₂O₃", "defect": "one added O", "series": "Added O atoms in amorphous Ga₂O₃, from site to site", "method": "Plane-wave PAW DFT in our DFT code, at the one k-point (¼, ¼, ¼) and at the film's own fixed lattice. r²SCAN found the structures, with the middle of a smooth cutoff at 330 eV in the searches and then at 540 eV. HSE06, DD-PBE0 and HISS are single points at those structures, at 510 eV. DD-PBE0 has 1/ε∞ = 0.307 of exact exchange, by the film's calculated ε∞, and HISS is a double range-separated hybrid. An even number of electrons was relaxed without spin, and then tested for a lower magnetic state in r²SCAN, but in the hybrids only at a peroxide's saddles with a narrow gap. \"HSE06, relaxed\" is no single point, but has each structure converged again in HSE06. At each charge DFT relaxed starting structures about the site. Where a first round of those gave a form of the wanted sort, with an even number of electrons, a learned potential proposed more. The lowest form of that sort was taken, which needn't be the lowest in the cell. Where hops were searched, it then settled, step by step, into any lower minimum that it reaches with its charge kept, either over less than 0.2 eV or, if that minimum is no hop away, by a way no higher than its lowest hop. The film wasn't annealed about it. At −2 the added O is an oxide ion like the rest, and is taken to be the one that is left over when all O are matched to the perfect film's sites by the least movement. At 0 two O are bonded, as a peroxide. The first starts lay within about 3.5 Å of the chosen O, and were followed wherever they relaxed to. The charge −1, which has one hole within 4.2 Å of the added O, was searched from their forms. A single hole counts as trapped if two atoms have at least 0.45 of its spin in r²SCAN, by Hirshfeld's moments. r²SCAN tends to spread a hole, and to distort the film too little about it. It may find none where a hybrid would, and the hybrids' single points may bind one too weakly. That, or a missed form, would make the correlation energy U too low. So a hole was also relaxed in HSE06 directly, with the metals pushed back from one O near the defect, and the spin set there. It began from r²SCAN's lowest minimum, or from the form with no hole, and r²SCAN's starts may include its result. In \"HSE06, relaxed\", levels and comparisons between sites take the lower of the two forms, unless that hole went over 4.2 Å away. Where it's over 0.1 eV the lower, those comparisons leave out the other methods' values that involve this charge, as a film's means always do. They leave out those values in every method where HSE06's hole didn't stay at the defect, and r²SCAN's lies over 0.2 eV above one that spread or went elsewhere. A hop moves the defect by over 1.5 Å, or changes which anions are bonded to each other. It keeps its charge all the way, and in r²SCAN has a barrier back of at least 0.15 eV. Ways on which the charge leaves for a band weren't aimed at, and don't count. An oxide ion often moves by pushing on the next, so any O within 3 Å of it may make that move. But where the spare's own place moves no more than 1.5 Å, it's called a rearrangement, and isn't ranked among the ion's hops. A peroxide's paths were searched without spin, so a lower one on which its two holes part would be missed. A hop's barrier is r²SCAN's highest saddle over the start, with no zero-point energy or correction for images. Where it has several, those within 0.1 eV of that one were tested too, and some lower ones, as where its prefactor is large. So was every saddle at which a peroxide's bond is over 1.6 Å long, or shared with a third O, as the hybrids raise those. Its rate adds the waiting time over any of them that lengthens the wait by a quarter or more in some method. An untested one may still be the slowest. A rate is along that one way, and counts no time in any minimum but the start. A hop's end may fall further. A single hop may be undone, so these aren't the activation energies of diffusion. Climbing-image nudged elastic bands (NEBs) ran towards the likeliest neighbouring minima. A saddle was sought at each hump, and any that converged was relaxed down both sides, until saddles, or NEBs with no hump, joined the two ends, or a few rounds had run. The lowest hops found are given, with each sort of end in turn. Rates are from harmonic transition-state theory with quantum modes and no thermal expansion, times Skodje and Truhlar's tunnelling factor for a parabolic barrier. A prefactor is one saddle's rate divided by exp(−barrier/kT), so it includes the zero-point energy, which the barrier leaves out. Every method's rate has r²SCAN's prefactor, in which any other mode within 15 cm⁻¹ of zero counts as 15. The modes are the whole cell's, at the lower cutoff. Structures and charges are r²SCAN's. A way that was still unjoined after a few rounds of NEBs was dropped, unless those put it under every joined hop, in which case more were run. In, Ga and Zn count as bonded to O, F or N within 2.65, 2.35 and 2.5 Å, and to Cl within 0.35 more. Two anions are bonded within 2.1 Å, or 2.3 with Cl. A metal's count of O leaves out an added O₂. Its bond to O is broken or made if it passes that length by 0.15 Å on both sides.", "film's_making": "The film is modelled by 8 cubic, periodic and stoichiometric cells of 180 atoms, with no surface and no hydrogen of their own. A learned potential cooled each from a melt, at 10 K/ps from 1,900 to 700 K, at no pressure. r²SCAN relaxed the cells to zero pressure, though a cube keeps a shear stress of about 1 GPa, and aged them: it put a vacancy (neutral, and +2) or a proton at each O, or a hydride beside each metal atom, relaxed, undid that and relaxed again, and kept any form that was over 0.04 eV lower with no O–O or metal–metal bond. A wider search can still find lower ones. A sputtered or ALD film isn't made so, and its structure may differ.", "known_errors": "At 14 sites of seven such defects in two compositions, r²SCAN's search was repeated with about twice the starts and paths. Two, of F and Cl in an O's place, found lower starts and hadn't ended. Of the others' 14 lowest barriers, eight stayed within 0.05 eV, and six fell, by 3 to 23%, so a lower hop is often missed. Converged again in cells four times as large, in r²SCAN at the lower cutoff, 13 barriers moved by 0.06 eV (root mean square; 4% of their mean), and one of them by about 20%. Another, which moves 26 atoms, didn't converge there. At the same structures, 94 r²SCAN barriers, none of them O₂'s, differed in VASP by 0.05 eV (root mean square; 4% of their mean), and the oxide ion's by 9%. Against the RPA at the same structures, 131 barriers of F, Cl, N₂ and the oxide ion differed by 8% in r²SCAN, 4% in HSE06, 5% in DD-PBE0 and 14% in HISS (root mean squares, over their mean of 1.3 eV). But 31 of a peroxide were on average 5% under the RPA's in r²SCAN, and 28% over it in HSE06, 33% in DD-PBE0 and 55% in HISS. These defects' prefactors weren't tested, and nor was the harmonic approximation.", "lab_check": "We know of no measured barrier or rate that is surely this defect's, so these values are unchecked.", "cell": {"atoms": "Ga72 O108", "side_Å": 12.91, "film's_density_g/cm³": 5.26}, "site": "cell 6, site 126, an O that was chosen at random, apart from its cell's others", "charges": [{"charge": "−2", "start": {"it_is": "an oxide ion", "its_anions": [{"atom": "O", "its_metals_(and_how_many_O_each_has)": "Ga at 1.93 Å (5 O), Ga at 1.96 Å (5 O), Ga at 2.02 Å (5 O), Ga at 2.11 Å (5 O)", "Bader_charge_e": -1.33}]}, "other_charges'_lowest_forms,_with_electrons_at_the_conduction_edge": {"0": {"away_Å": 2.7, "over_this_start,_with_that_move_but_no_barrier_eV": {"r²SCAN": 2.96, "HSE06": 3.44, "DD-PBE0": 4.55, "HISS": 4.4, "HSE06, relaxed": 3.45}}, "−1": {"away_Å": 0.1, "over_this_start,_with_that_move_but_no_barrier_eV": {"r²SCAN": 1.82, "HSE06": 2.27, "DD-PBE0": 2.85, "HISS": 2.78, "HSE06, relaxed": 2.29}}}, "search": "22 relaxations at neighbouring places, 17 NEBs and 20 saddles, some of which may be the same", "hops": [{"hop": "the spare oxide ion moves on", "the_spare's_place_moves,_whichever_O_takes_it,_by_Å": 3.98, "saddles_on_the_way": 2, "film's_change": {"furthest_move": "O by 2.22 Å", "move_over_0.5_Å": "8 O and 1 Ga", "bonds_broken": "8 Ga–O", "bonds_made": "8 Ga–O"}, "saddle": {"its_unstable_mode_moves_most": "O", "moving_O's_metals": "Ga at 1.82 Å (4 O), Ga at 1.98 Å (5 O), Ga at 2.22 Å (5 O)", "atoms_within_3.5_Å_of_the_moving_O_xyz": "O 0.00 0.00 0.00; Ga -0.30 1.65 0.72; Ga 1.66 -1.04 -0.34; Ga 0.10 -0.87 2.03; Ga 0.36 0.99 -2.11; O 1.88 -0.57 1.57; O -0.18 2.47 -0.97; O 1.38 -0.66 -2.26; O -1.82 -1.04 1.92; O -2.10 1.62 1.34; O 1.06 -2.78 -0.25; O -1.46 0.43 -2.63; O 0.54 2.32 2.18; Ga -2.62 -0.79 -1.94", "imaginary_wavenumber_cm⁻¹": 126}, "end": {"it_is": "an oxide ion", "its_anions": [{"atom": "O", "its_metals_(and_how_many_O_each_has)": "Ga at 1.86 Å (5 O), Ga at 1.94 Å (5 O), Ga at 1.99 Å (5 O)", "Bader_charge_e": -1.32}]}, "end_over_the_start_eV": {"r²SCAN": -0.09, "HSE06": -0.06, "DD-PBE0": -0.03, "HISS": 0.02, "HSE06, relaxed": -0.06}, "barrier_eV": {"r²SCAN": 0.45, "HSE06": 0.52, "DD-PBE0": 0.59, "HISS": 0.75, "HSE06, relaxed": 0.52}, "barrier's_range_across_methods": {"eV": 0.3, "percent_of_their_mean": 53}, "zero-point_change_eV": -0.08, "rates": {"100 °C": {"prefactor_THz": 320.0, "log10_of_the_rate_per_second": {"r²SCAN": 8.5, "HSE06": 7.5, "DD-PBE0": 6.5, "HISS": 4.4, "HSE06, relaxed": 7.5}, "range_in_decades": 4.1}, "250 °C": {"prefactor_THz": 230.0, "log10_of_the_rate_per_second": {"r²SCAN": 10.0, "HSE06": 9.3, "DD-PBE0": 8.6, "HISS": 7.1, "HSE06, relaxed": 9.3}, "range_in_decades": 2.9}, "400 °C": {"prefactor_THz": 200.0, "log10_of_the_rate_per_second": {"r²SCAN": 10.9, "HSE06": 10.4, "DD-PBE0": 9.8, "HISS": 8.7, "HSE06, relaxed": 10.4}, "range_in_decades": 2.2}}}, {"hop": "the spare oxide ion moves on", "the_spare's_place_moves,_whichever_O_takes_it,_by_Å": 1.67, "saddles_on_the_way": 1, "film's_change": {"furthest_move": "O by 1.67 Å", "move_over_0.5_Å": "4 O and 1 Ga", "bonds_broken": "3 Ga–O", "bonds_made": "3 Ga–O"}, "saddle": {"its_unstable_mode_moves_most": "O", "moving_O's_metals": "Ga at 1.83 Å (5 O), Ga at 1.89 Å (5 O)", "atoms_within_3.5_Å_of_the_moving_O_xyz": "O 0.00 0.00 0.00; Ga 1.76 -0.38 -0.34; Ga -1.84 -0.40 0.09; Ga -0.47 -0.61 -2.42; O 1.33 -0.16 -2.18; O -1.92 0.41 -1.73; O 2.25 1.32 0.55; Ga 1.41 0.77 2.16; O -1.52 -2.18 0.60; O -2.04 0.27 1.84; O 2.12 -1.52 1.09; O -1.52 2.79 0.25; O 0.59 -0.64 3.07; O 0.41 2.29 2.29; O -1.01 -2.29 -2.13; Ga -1.46 1.96 2.23; Ga -2.33 2.11 -1.22", "imaginary_wavenumber_cm⁻¹": 156}, "end": {"it_is": "an oxide ion", "its_anions": [{"atom": "O", "its_metals_(and_how_many_O_each_has)": "Ga at 1.89 Å (5 O), Ga at 1.93 Å (5 O), Ga at 1.95 Å (5 O)", "Bader_charge_e": -1.33}]}, "end_over_the_start_eV": {"r²SCAN": 0.41, "HSE06": 0.48, "DD-PBE0": 0.51, "HISS": 0.53, "HSE06, relaxed": 0.48}, "barrier_eV": {"r²SCAN": 0.87, "HSE06": 0.92, "DD-PBE0": 0.95, "HISS": 1.0, "HSE06, relaxed": 0.92}, "barrier's_range_across_methods": {"eV": 0.12, "percent_of_their_mean": 13}, "zero-point_change_eV": -0.04, "rates": {"100 °C": {"prefactor_THz": 130.0, "log10_of_the_rate_per_second": {"r²SCAN": 2.3, "HSE06": 1.6, "DD-PBE0": 1.3, "HISS": 0.6, "HSE06, relaxed": 1.7}, "range_in_decades": 1.7}, "250 °C": {"prefactor_THz": 110.0, "log10_of_the_rate_per_second": {"r²SCAN": 5.7, "HSE06": 5.2, "DD-PBE0": 4.9, "HISS": 4.5, "HSE06, relaxed": 5.2}, "range_in_decades": 1.2}, "400 °C": {"prefactor_THz": 110.0, "log10_of_the_rate_per_second": {"r²SCAN": 7.5, "HSE06": 7.1, "DD-PBE0": 6.9, "HISS": 6.6, "HSE06, relaxed": 7.2}, "range_in_decades": 0.9}}}], "barriers_of_the_other_hops_that_were_found,_in_r²SCAN_at_the_lower_cutoff_eV": [1.45, 1.46, 1.47], "notes": ["r²SCAN's search also met a minimum 0.66 eV under the start, with the defect 4.3 Å away and 15 of the atoms moved by over 0.5 Å. That may be a gain of the film's own."]}, {"charge": "0", "start": {"it_is": "a peroxide ion", "bonds": ["O–O at 1.498 Å"], "its_anions": [{"atom": "O", "its_metals_(and_how_many_O_each_has)": "Ga at 1.89 Å (4 O), Ga at 2.02 Å (6 O)", "Bader_charge_e": -0.73}, {"atom": "O", "its_metals_(and_how_many_O_each_has)": "Ga at 1.88 Å (5 O), Ga at 2.05 Å (6 O)", "Bader_charge_e": -0.7}]}, "other_charges'_lowest_forms,_with_electrons_at_the_conduction_edge": {"−1": {"away_Å": 2.6, "over_this_start,_with_that_move_but_no_barrier_eV": {"r²SCAN": -1.15, "HSE06": -1.16, "DD-PBE0": -1.7, "HISS": -1.62, "HSE06, relaxed": -1.16}}, "−2": {"away_Å": 2.7, "over_this_start,_with_that_move_but_no_barrier_eV": {"r²SCAN": -2.96, "HSE06": -3.44, "DD-PBE0": -4.55, "HISS": -4.4, "HSE06, relaxed": -3.45}}}, "search": "36 relaxations at neighbouring places, 17 NEBs and 19 saddles, some of which may be the same", "hops": [{"hop": "the O–O bond passes to another pair of O", "saddles_on_the_way": 3, "film's_change": {"furthest_move": "O by 2.31 Å", "move_over_0.5_Å": "6 O and 2 Ga", "bonds_broken": "5 Ga–O", "bonds_made": "4 Ga–O"}, "saddle": {"its_unstable_mode_moves_most": "O", "bonds": ["O–O at 1.853 Å", "O–O at 1.914 Å"], "its_anions": [{"atom": "O", "its_metals_(and_how_many_O_each_has)": "Ga at 1.84 Å (4 O), Ga at 1.86 Å (5 O)", "Bader_charge_e": -1.05}, {"atom": "O", "its_metals_(and_how_many_O_each_has)": "Ga at 1.88 Å (6 O), Ga at 1.92 Å (5 O), Ga at 2.08 Å (5 O)", "Bader_charge_e": -1.06}, {"atom": "O", "its_metals_(and_how_many_O_each_has)": "Ga at 1.89 Å (5 O), Ga at 1.94 Å (5 O)", "Bader_charge_e": -0.68}], "moving_O's_metals": "Ga at 1.89 Å (5 O), Ga at 1.94 Å (5 O)", "atoms_within_3.5_Å_of_the_moving_O_xyz": "O 0.00 0.00 0.00; O -0.77 -1.35 -1.01; Ga 1.15 -1.40 0.52; O 0.76 1.29 1.20; Ga 0.37 1.80 -0.61; O 0.83 -1.11 2.40; Ga -2.61 -1.10 -0.92; O -0.53 1.91 -2.24; O -2.96 0.28 0.41; O 2.88 -0.64 0.60; O 2.24 2.08 -0.78; O 1.84 -2.25 -1.27; Ga 0.91 0.70 2.98; Ga 0.11 -2.72 -1.86; O 0.68 -3.16 1.06; O -0.03 3.45 0.19", "imaginary_wavenumber_cm⁻¹": 277}, "end": {"it_is": "a peroxide ion", "bonds": ["O–O at 1.482 Å"], "its_anions": [{"atom": "O", "its_metals_(and_how_many_O_each_has)": "Ga at 1.86 Å (4 O), Ga at 1.99 Å (5 O)", "Bader_charge_e": -0.73}, {"atom": "O", "its_metals_(and_how_many_O_each_has)": "Ga at 1.90 Å (6 O), Ga at 2.06 Å (5 O)", "Bader_charge_e": -0.71}]}, "end_over_the_start_eV": {"r²SCAN": -0.03, "HSE06": -0.07, "DD-PBE0": -0.13, "HISS": -0.29, "HSE06, relaxed": -0.04}, "barrier_eV": {"r²SCAN": 1.03, "HSE06": 1.4, "DD-PBE0": 1.5, "HISS": 1.59, "HSE06, relaxed": 1.42}, "barrier's_range_across_methods": {"eV": 0.57, "percent_of_their_mean": 41}, "zero-point_change_eV": 0.01, "rates": {"100 °C": {"prefactor_THz": 8.9, "log10_of_the_rate_per_second": {"r²SCAN": -0.9, "HSE06": -6.0, "DD-PBE0": -7.3, "HISS": -8.6, "HSE06, relaxed": -6.3}, "range_in_decades": 7.6}, "250 °C": {"prefactor_THz": 10.0, "log10_of_the_rate_per_second": {"r²SCAN": 3.1, "HSE06": -0.5, "DD-PBE0": -1.5, "HISS": -2.3, "HSE06, relaxed": -0.7}, "range_in_decades": 5.5}, "400 °C": {"prefactor_THz": 11.0, "log10_of_the_rate_per_second": {"r²SCAN": 5.3, "HSE06": 2.5, "DD-PBE0": 1.8, "HISS": 1.1, "HSE06, relaxed": 2.4}, "range_in_decades": 4.2}}}], "barriers_of_the_other_hops_that_were_found,_in_r²SCAN_at_the_lower_cutoff_eV": [1.27, 1.27, 1.35, 1.39, 1.59, 1.65, 1.65, 2.12], "notes": ["r²SCAN's search also met a minimum 0.45 eV under the start, with the defect 2.7 Å away and 5 of the atoms moved by over 0.5 Å.", "In r²SCAN, HSE06, DD-PBE0, HISS and relaxed HSE06, another charge's lowest form lies under the top of every hop that was found, so it may sooner change its charge in a film that has free electrons. Doing so in place may take more."]}], "note_on_the_runs": "A run of rough relaxations has up to four, with the time of all and the steps of the longest.", "run_times": ["rough r²SCAN relaxations of a search, in our DFT code, 15 runs (181 atoms): 419 to 1,307 s each on 4 vCPUs (AMD EPYC, Intel Xeon).", "rough r²SCAN bands, with their saddles and descents, in our DFT code, 34 runs (181 atoms): 301 to 5,084 s each on 4 vCPUs (AMD EPYC, Intel Xeon).", "r²SCAN saddle search and single point, in our DFT code, 3 runs (181 atoms): 457 to 1,144 s each on 8 vCPUs (Intel Xeon).", "single points in HSE06, DD-PBE0, HISS, with the search for lower states, in our DFT code, 6 runs (181 atoms): 35 to 62 s each on one H100.", "HSE06 saddle search and single point, in our DFT code, 2 runs (181 atoms): 32 to 37 s each on one H100.", "r²SCAN relaxation and single point, in our DFT code, 3 runs (181 atoms): 264 to 750 s each on 8 vCPUs (Intel Xeon).", "HSE06 relaxation and single point, in our DFT code, 3 runs (181 atoms): 22 to 23 s each on one H100.", "the whole cell's rough r²SCAN force constants, by finite differences, in our DFT code, 6 runs (181 atoms): 194 to 222 s each on one H100.", "HSE06 saddle search and single point, in our DFT code (181 atoms): 6,191 s on 16 vCPUs (Intel Xeon).", "single points in r²SCAN, HSE06, DD-PBE0, HISS, with the search for lower states, in our DFT code, 2 runs (181 atoms): 41 to 44 s each on one H100."]}